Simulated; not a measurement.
{"formula": "Ag2ZnO2", "space_group": "P4_32_12", "property": "elastic stiffness", "method": {"name": "r²SCAN, from the stresses under strains of about 1% with the atoms relaxed, at 0 K", "program": "dft", "known_error": "In our tests of r²SCAN on semiconductors and insulators without moments, the bulk modulus was typically 6% from the measured one (167 crystals), and the shear modulus 4%, mostly too high (57)."}, "notes": ["The constants are the independent ones, in Voigt's notation, with x along a and y in the plane of a and b.", "The first three moduli are a polycrystal's, as Hill's means of Reuss's and Voigt's bounds, and they give the sound speeds and the Debye temperature. The hydrostatic bulk modulus is a single crystal's, in the limit of zero pressure. The minimum conductivity is Cahill's estimate of what vibrations alone would carry in the same solid fully disordered, at high temperature, and isn't the crystal's.", "An elastically stable crystal can still have unstable vibrations.", "The remaining notes are on the crystal's structure and ground state.", "r²SCAN puts Cu's and Ag's filled d levels too high, so such a compound's gap is typically 0.8 to 1.5 eV too narrow, and can close."], "structure": {"cell": {"a": 5.957, "c": 7.966}, "sites": [["Ag", "8b", 0.0033, 0.2549, 0.1238], ["Zn", "4a", 0.7873, 0.7873, 0], ["O", "8b", 0.118, 0.7553, 0.0434]], "relaxed_in": "r²SCAN", "starting_structure": "a guess, made by putting other elements into another crystal's structure, and relaxing or resizing it with learned potentials"}, "values": {"bulk_modulus_GPa": 106, "shear_modulus_GPa": 27.6, "young_modulus_GPa": 76.1, "poisson_ratio": 0.38, "elastically_stable": true, "elastic_constants_GPa": {"C11": 127, "C12": 77.7, "C13": 104, "C33": 169, "C44": 37.0, "C66": 23.9}, "density_g_per_cm3": 7.36, "hydrostatic_bulk_modulus_GPa": 102, "bulk_modulus_bounds_GPa": [102, 110], "shear_modulus_bounds_GPa": [26.5, 28.6], "universal_anisotropy_index": 0.49, "bulk_over_shear_modulus": 3.85, "young_moduli_along_x_y_z_GPa": [59.4, 59.4, 62.5], "linear_compressibilities_along_x_y_z_per_TPa": [5.05, 5.05, -0.31], "longitudinal_sound_speed_km_per_s": 4.41, "transverse_sound_speed_km_per_s": 1.94, "mean_sound_speed_km_per_s": 2.19, "debye_temperature_K": 269, "minimum_lattice_thermal_conductivity_W_per_m_K": 0.79}, "ground_state": {"method": "r²SCAN", "program": "dft", "energy_above_hull_meV_per_atom": 12, "magnetic_order": "none"}, "run_times": {"this_property": ["r²SCAN relaxation in a fixed cell for the elastic constants, 5 runs (20 atoms, 192 k-points): from 26 s (1 step) to 1.9 min (4 steps) on 16 vCPUs, summing to 5.0 min."]}}